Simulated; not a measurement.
{"material": "P-42₁m BaS₃(001) on Ia-3 Sc₂O₃(100)", "family": "junctions of semiconductors and insulators", "design": {"substrate": "Sc2O3", "film": "BaS3", "fit": 1}, "method": "One abrupt interface between two stoichiometric slabs in vacuum, at 0 K, with the film strained to the substrate. Indices are on the axes of each space group's standard setting. Each crystal was relaxed beforehand in r²SCAN+rVV10 in VASP. The learned potential PET-MAD ranked its faces and endings, and with D3 chose the arrangement, and but for magnetic metals and some other magnets set the film's thinning and inner displacements and each slab's far face, which DFT holds as they are. r²SCAN+rVV10 in our DFT code (PAW, 480 eV, dipole correction) relaxed up to 6 Å on each side of the interface, and the same atoms of each slab alone, for up to three pairs of endings. The values are those of the pair with the highest work of separation less the cost of its two cuts, which is the potential's less what the bare slabs gain in DFT. Band edges are those of the unstrained bulk crystals in HSE06, plus any spin–orbit shift from r²SCAN in VASP, lined up by the atoms' potentials in each slab's middle, and followed to the interface along any field there.", "check_against_measurements": {"summary": "The valence offsets were compared with published measurements on 103 pairs, whatever face was measured, and the conduction offsets on 40, many of them derived from measured gaps. They were 0.91 and 0.93 eV off (root mean square). Half of the valence offsets were within 0.38 eV, but 19 missed by over 1 eV, and the worst by 3.9 eV. Sorted afterwards, those with a face that is said to be made neutral by a partly filled plane, or with a warning of a field, did no better than predicting no change, and those with a gap of over 6 eV were about 1.2 eV off. The work and the dipole are unchecked. About a fifth of the library was added after this comparison: most of its magnets, ordered alloys and semimetals, every crystal of over 24 atoms, and those with Pr, Nd or a noble gas.", "properties": {"valence offset": {"bar": "missed, with a mean error in a change of 0.92 eV, against a bar of 0.35 and 1.76 for predicting no change", "least_change_taken_as_resolved": "0.95 eV"}, "conduction offset": {"bar": "missed, with a mean error in a change of 0.70 eV, against a bar of 0.35 and 1.42 for predicting no change", "least_change_taken_as_resolved": "0.95 eV"}}}, "warnings": ["Only those faces of Sc₂O₃ that have small cells were tried, so it may have one of lower energy.", "Nothing tests how far the two crystals would react in time, or whether this interface could be grown. Other faces, endings or oxygen contents can give very different values."], "caution": "Some of these results are doubtful; see the notes after them.", "substrate": {"formula": "Sc2O3", "space_group": "Ia-3", "lattice_lengths_A": [9.841, 9.841, 9.841], "face": "(100)", "cells_in_the_ending": 1, "outer_planes_before_relaxing": "O₂, Sc₂ at 1.2 Å, Sc₂ at 1.5 Å, O₆ at 2.3 Å (the cut goes through a plane of O₈, and leaves it partly filled, with O₂)", "on_the_relaxed_bare_face": "each element's outermost atom lies at a depth of 0.0 Å for O and 1.1 Å for Sc", "hse06_gap_eV": 5.69, "r2scan_rvv10_gap_without_spin_orbit_coupling_eV": 4.42, "spin_orbit_coupling_included": false, "bare_ionisation_energy_eV": 7.9, "bare_electron_affinity_eV": 2.22}, "film": {"formula": "BaS3", "space_group": "P-42_1m", "lattice_lengths_A": [6.869, 6.869, 4.164], "face": "(001)", "cells_in_the_ending": 1, "outer_planes_before_relaxing": "S₂, S at 1.1 Å, Ba₂ at 2.0 Å, S at 2.9 Å (the cut goes through a plane of S₄, and leaves it partly filled, with S₂)", "on_the_relaxed_bare_face": "each element's outermost atom lies at a depth of 0.0 Å for S and 1.8 Å for Ba", "note": "The lattice lengths are the unstrained crystal's, and the bare levels the strained film's.", "hse06_gap_eV": 2.45, "r2scan_rvv10_gap_without_spin_orbit_coupling_eV": 1.77, "spin_orbit_coupling_included": true, "bare_ionisation_energy_eV": 6.41, "bare_electron_affinity_eV": 3.96}, "fit": "2 cells of BaS₃(001) on 1 of Sc₂O₃(100), with [1-10] along [001], in 96.9 Å² and 240 atoms; the film is strained by +1.3% and +1.3% in the plane and −0.7% along its normal", "values": {"valence_offset_eV": 1.86, "conduction_offset_eV": -1.37, "work_of_separation_J_per_m2": 0.87, "shortest_distance_across_A": 1.74, "interface_dipole_eV": 0.37, "alignment": "straddling (type I), with the lower conduction edge in BaS₃ and the higher valence edge in BaS₃"}, "standard_errors": {}, "definitions": {"valence_offset_eV": "The film's valence edge less the substrate's.", "conduction_offset_eV": "The film's conduction edge less the substrate's.", "work_of_separation_J_per_m2": "The energy to part the interface into two relaxed slabs, with the film still strained.", "shortest_distance_across_A": "The shortest distance between an atom of the substrate and one of the film.", "interface_dipole_eV": "How far joining raises the film's levels against the substrate's, from where a common vacuum level puts them."}, "search": ["the learned potential PET-MAD, with D3's dispersion, relaxed 64 placings of 2 pairs of endings, and has a work of separation of 0.91 J/m² for this one", "Sc₂O₃ ends, before relaxing and in one cell of its face, in O₂, Sc₂ at 1.2 Å, Sc₂ at 1.5 Å, O₆ at 2.3 Å (the cut goes through a plane of O₈, and leaves it partly filled, with O₂)", "BaS₃ ends, before relaxing and in one cell of its face, in S₂, S at 1.1 Å, Ba₂ at 2.0 Å, S at 2.9 Å (the cut goes through a plane of S₄, and leaves it partly filled, with S₂)"], "other_endings": ["in the same DFT with Sc₂O₃ ending in O, Sc₂ at 1.2 Å, Sc₂ at 1.5 Å, O₇ at 2.3 Å (the cut goes through a plane of O₈, and leaves it partly filled, with O), which ranks 0.21 J/m² behind: valence offset −0.01 eV, conduction offset −3.24 eV, dipole +0.18 eV and work of separation 0.77 J/m², with a bare ionisation energy of 6.22 eV for Sc₂O₃ and Ba–O nearest across (its joined cell's furthest atom, of S, moved 1.87 Å; less sure, for a rearranged joined cell)"], "bonding": "shortest distance across 1.74 Å (S–O, the film's atom first); contacts within 1.17 times their covalent radii and 0.7 Å of both atoms' shortest: S–O 1.0 per nm² at 1.74 Å, Ba–O 1.0 per nm² at 2.57 Å, S–Sc 4.1 per nm² at 2.73–2.83 Å", "structure": {"cell_A": [[9.841, 0.0, 0.0], [0.0, 9.841, 0.0], [0.0, 0.0, 56.0]], "symbols": "O O Sc Sc Sc Sc O O O O O O O O O O Sc Sc Sc Sc Sc Sc Sc Sc O O O O O O O O O O O O Sc Sc Sc Sc Sc Sc Sc Sc O O O O O O O O O O O O Sc Sc Sc Sc Sc Sc Sc Sc O O O O O O O O O O O O Sc Sc Sc Sc Sc Sc Sc Sc O O O O O O O O O O O O Sc Sc Sc Sc Sc Sc Sc Sc O O O O O O O O O O O O Sc Sc Sc Sc Sc Sc Sc Sc O O O O O O O O O O O O Sc Sc Sc Sc Sc Sc Sc Sc O O O O O O O O O O Sc Sc Sc Sc O O S S S Ba Ba S S S S S S Ba Ba S S S S S S Ba Ba S S S S S S Ba Ba S S S S S S Ba Ba S S S S S S Ba Ba S S S S S S Ba Ba S S S S S S Ba Ba S S S S S S Ba Ba S S S S S S Ba Ba S S S", "substrate_atoms": 160, "positions_from_the_learned_potential_A": [[8.49, 6.12, 6.73], [6.27, 3.73, 6.73], [5.44, 2.52, 7.89], [9.33, 7.32, 7.89], [2.46, 0.0, 8.3], [7.38, 4.93, 7.85], [1.29, 8.14, 8.58], [8.74, 3.51, 8.89], [6.02, 6.34, 8.88], [3.63, 1.71, 8.58], [8.37, 8.75, 8.88], [6.4, 1.09, 8.88], [6.05, 3.67, 9.4], [1.22, 0.99, 9.39], [8.71, 6.17, 9.4], [3.7, 8.85, 9.39], [7.26, 7.45, 10.05], [7.51, 2.39, 10.05], [2.5, 2.33, 10.25], [2.43, 7.51, 10.25], [5.04, 0.36, 10.16], [9.57, 4.61, 10.27], [9.73, 9.48, 10.16], [5.19, 5.23, 10.27], [8.82, 1.15, 11.14], [3.82, 3.74, 11.08], [5.95, 8.69, 11.14], [1.11, 6.1, 11.08], [3.43, 1.07, 11.46], [1.5, 8.77, 11.46], [6.5, 6.04, 11.54], [8.26, 3.8, 11.54], [3.78, 6.43, 11.39], [6.12, 1.5, 11.59], [8.65, 8.34, 11.59], [1.14, 3.41, 11.39], [2.46, 4.92, 12.21], [7.38, 9.84, 12.29], [9.48, 2.45, 12.62], [0.32, 7.38, 12.62], [5.28, 7.4, 12.62], [4.6, 2.46, 12.62], [7.38, 4.92, 13.02], [2.46, 0.0, 12.99], [6.09, 3.4, 13.68], [3.75, 8.32, 13.68], [1.17, 1.52, 13.68], [8.67, 6.44, 13.68], [6.44, 8.78, 13.79], [8.32, 1.07, 13.79], [3.4, 3.85, 13.79], [1.52, 5.99, 13.79], [1.07, 8.67, 14.14], [5.99, 6.09, 14.14], [3.85, 1.17, 14.14], [8.78, 3.75, 14.14], [2.46, 2.46, 15.08], [2.46, 7.38, 15.08], [7.38, 7.38, 15.08], [7.38, 2.46, 15.08], [0.0, 5.27, 15.08], [4.92, 9.49, 15.08], [4.92, 4.57, 15.08], [0.0, 0.35, 15.08], [3.85, 6.09, 16.01], [8.78, 8.67, 16.01], [1.07, 3.75, 16.01], [5.99, 1.17, 16.01], [8.32, 5.99, 16.37], [6.44, 3.85, 16.37], [1.52, 1.07, 16.37], [3.4, 8.78, 16.37], [8.67, 1.52, 16.47], [1.17, 6.44, 16.47], [3.75, 3.4, 16.47], [6.09, 8.32, 16.47], [7.38, 0.0, 17.18], [2.46, 4.92, 17.18], [4.57, 7.38, 17.54], [5.27, 2.46, 17.54], [0.35, 2.46, 17.54], [9.49, 7.38, 17.54], [2.46, 0.0, 17.89], [7.38, 4.92, 17.89], [1.17, 8.32, 18.6], [8.67, 3.4, 18.6], [6.09, 6.44, 18.6], [3.75, 1.52, 18.6], [1.52, 3.85, 18.71], [3.4, 5.99, 18.71], [8.32, 8.78, 18.71], [6.44, 1.07, 18.71], [5.99, 3.75, 19.06], [1.07, 1.17, 19.06], [8.78, 6.09, 19.06], [3.85, 8.67, 19.06], [7.38, 7.38, 20.0], [7.38, 2.46, 20.0], [2.46, 2.46, 20.0], [2.46, 7.38, 20.0], [4.92, 0.35, 20.0], [0.0, 4.57, 20.0], [0.0, 9.49, 20.0], [4.92, 5.27, 20.0], [8.78, 1.17, 20.94], [3.85, 3.75, 20.94], [5.99, 8.67, 20.94], [1.07, 6.09, 20.94], [3.4, 1.07, 21.29], [1.52, 8.78, 21.29], [6.44, 5.99, 21.29], [8.32, 3.85, 21.29], [3.75, 6.44, 21.39], [6.09, 1.52, 21.39], [8.67, 8.32, 21.39], [1.17, 3.4, 21.39], [2.46, 4.92, 22.04], [7.38, 9.84, 22.06], [9.53, 2.45, 22.45], [0.36, 7.4, 22.46], [5.24, 7.38, 22.46], [4.56, 2.45, 22.46], [7.37, 4.92, 22.87], [2.46, 9.83, 22.8], [6.04, 3.44, 23.69], [3.72, 8.31, 23.52], [1.2, 1.5, 23.51], [8.71, 6.41, 23.68], [6.41, 8.8, 23.57], [8.36, 1.04, 23.57], [3.34, 3.82, 23.55], [1.59, 6.02, 23.55], [1.03, 8.67, 23.96], [6.0, 6.11, 23.98], [3.89, 1.15, 23.94], [8.75, 3.73, 23.97], [2.57, 2.36, 25.01], [2.36, 7.43, 25.04], [7.37, 7.57, 24.8], [7.38, 2.27, 24.78], [0.25, 5.21, 24.78], [4.86, 9.47, 24.94], [4.66, 4.65, 24.81], [0.05, 0.34, 24.94], [3.81, 6.14, 25.9], [8.59, 8.85, 25.76], [1.13, 3.7, 25.79], [6.15, 0.99, 25.71], [1.47, 1.08, 26.2], [3.41, 8.76, 26.21], [8.61, 1.74, 26.29], [1.12, 6.28, 26.21], [3.78, 3.5, 26.18], [6.08, 8.14, 26.25], [7.34, 0.0, 26.94], [2.43, 4.83, 27.1], [4.45, 7.52, 27.27], [0.47, 2.41, 27.2], [1.52, 3.56, 28.49], [3.02, 6.47, 28.55], [0.85, 4.26, 49.27], [2.35, 9.18, 49.26], [8.98, 4.27, 48.09], [6.51, 1.8, 47.44], [1.6, 1.8, 47.45], [8.98, 9.19, 46.6], [8.98, 1.11, 45.5], [4.06, 2.51, 45.5], [0.9, 4.27, 45.22], [2.3, 9.19, 45.23], [8.98, 4.28, 44.11], [6.52, 1.81, 43.27], [1.6, 1.81, 43.27], [8.98, 9.19, 42.4], [9.0, 1.13, 41.3], [4.04, 2.49, 41.29], [0.91, 4.26, 41.11], [2.28, 9.2, 41.11], [8.98, 4.28, 40.01], [6.52, 1.81, 39.14], [1.6, 1.81, 39.14], [8.98, 9.19, 38.26], [9.0, 1.13, 37.16], [4.04, 2.49, 37.16], [0.91, 4.26, 36.98], [2.28, 9.2, 36.98], [8.98, 4.28, 35.88], [6.52, 1.81, 35.0], [1.6, 1.81, 35.0], [8.96, 9.19, 34.2], [9.01, 1.09, 33.08], [4.08, 2.56, 33.0], [0.89, 4.24, 32.64], [2.25, 9.2, 32.89], [8.94, 4.28, 31.58], [6.62, 1.71, 30.99], [2.04, 2.05, 30.47], [9.17, 9.08, 30.26], [8.95, 0.94, 29.05], [5.62, 9.3, 29.0], [5.77, 9.18, 49.27], [7.27, 4.26, 49.26], [4.06, 9.19, 48.09], [1.59, 6.72, 47.44], [6.52, 6.72, 47.45], [4.06, 4.27, 46.6], [4.06, 6.03, 45.5], [8.98, 7.43, 45.5], [5.82, 9.19, 45.22], [7.22, 4.27, 45.23], [4.06, 9.2, 44.11], [1.6, 6.73, 43.27], [6.52, 6.73, 43.27], [4.06, 4.27, 42.4], [4.08, 6.05, 41.3], [8.96, 7.42, 41.29], [5.83, 9.18, 41.11], [7.2, 4.28, 41.11], [4.06, 9.2, 40.01], [1.6, 6.73, 39.14], [6.52, 6.73, 39.14], [4.06, 4.27, 38.26], [4.08, 6.05, 37.16], [8.96, 7.42, 37.16], [5.83, 9.18, 36.98], [7.2, 4.28, 36.98], [4.06, 9.2, 35.88], [1.6, 6.73, 35.0], [6.52, 6.73, 35.0], [4.08, 4.29, 34.15], [4.06, 6.04, 33.03], [8.99, 7.43, 33.08], [5.78, 9.2, 32.96], [7.22, 4.33, 32.75], [4.01, 9.21, 31.82], [1.68, 6.75, 30.78], [6.57, 6.95, 30.94], [4.61, 1.28, 28.7], [4.36, 5.5, 29.08], [8.98, 7.47, 28.99]], "relaxed_positions_A": [[8.49, 6.12, 6.73], [6.27, 3.73, 6.73], [5.44, 2.52, 7.89], [9.33, 7.32, 7.89], [2.46, 0.0, 8.3], [7.38, 4.93, 7.85], [1.29, 8.14, 8.58], [8.74, 3.51, 8.89], [6.02, 6.34, 8.88], [3.63, 1.71, 8.58], [8.37, 8.75, 8.88], [6.4, 1.09, 8.88], [6.05, 3.67, 9.4], [1.22, 0.99, 9.39], [8.71, 6.17, 9.4], [3.7, 8.85, 9.39], [7.26, 7.45, 10.05], [7.51, 2.39, 10.05], [2.5, 2.33, 10.25], [2.43, 7.51, 10.25], [5.04, 0.36, 10.16], [9.57, 4.61, 10.27], [9.73, 9.48, 10.16], [5.19, 5.23, 10.27], [8.82, 1.15, 11.14], [3.82, 3.74, 11.08], [5.95, 8.69, 11.14], [1.11, 6.1, 11.08], [3.43, 1.07, 11.46], [1.5, 8.77, 11.46], [6.5, 6.04, 11.54], [8.26, 3.8, 11.54], [3.78, 6.43, 11.39], [6.12, 1.5, 11.59], [8.65, 8.34, 11.59], [1.14, 3.41, 11.39], [2.46, 4.92, 12.21], [7.38, 9.84, 12.29], [9.48, 2.45, 12.62], [0.32, 7.38, 12.62], [5.28, 7.4, 12.62], [4.6, 2.46, 12.62], [7.38, 4.92, 13.02], [2.46, 0.0, 12.99], [6.09, 3.4, 13.68], [3.75, 8.32, 13.68], [1.17, 1.52, 13.68], [8.67, 6.44, 13.68], [6.44, 8.78, 13.79], [8.32, 1.07, 13.79], [3.4, 3.85, 13.79], [1.52, 5.99, 13.79], [1.07, 8.67, 14.14], [5.99, 6.09, 14.14], [3.85, 1.17, 14.14], [8.78, 3.75, 14.14], [2.46, 2.46, 15.08], [2.46, 7.38, 15.08], [7.38, 7.38, 15.08], [7.38, 2.46, 15.08], [0.0, 5.27, 15.08], [4.92, 9.49, 15.08], [4.92, 4.57, 15.08], [0.0, 0.35, 15.08], [3.85, 6.09, 16.01], [8.78, 8.67, 16.01], [1.07, 3.75, 16.01], [5.99, 1.17, 16.01], [8.32, 5.99, 16.37], [6.44, 3.85, 16.37], [1.52, 1.07, 16.37], [3.4, 8.78, 16.37], [8.67, 1.52, 16.47], [1.17, 6.44, 16.47], [3.75, 3.4, 16.47], [6.09, 8.32, 16.47], [7.38, 0.0, 17.18], [2.46, 4.92, 17.18], [4.57, 7.38, 17.54], [5.27, 2.46, 17.54], [0.35, 2.46, 17.54], [9.49, 7.38, 17.54], [2.46, 0.0, 17.89], [7.38, 4.92, 17.89], [1.17, 8.32, 18.6], [8.67, 3.4, 18.6], [6.09, 6.44, 18.6], [3.75, 1.52, 18.6], [1.52, 3.85, 18.71], [3.4, 5.99, 18.71], [8.32, 8.78, 18.71], [6.44, 1.07, 18.71], [5.99, 3.75, 19.06], [1.07, 1.17, 19.06], [8.78, 6.09, 19.06], [3.85, 8.67, 19.06], [7.38, 7.38, 20.0], [7.38, 2.46, 20.0], [2.46, 2.46, 20.0], [2.46, 7.38, 20.0], [4.92, 0.35, 20.0], [0.0, 4.57, 20.0], [0.0, 9.49, 20.0], [4.92, 5.27, 20.0], [8.78, 1.17, 20.94], [3.85, 3.75, 20.94], [5.99, 8.67, 20.94], [1.07, 6.09, 20.94], [3.4, 1.07, 21.29], [1.52, 8.78, 21.29], [6.44, 5.99, 21.29], [8.32, 3.85, 21.29], [3.75, 6.44, 21.39], [6.09, 1.52, 21.39], [8.67, 8.32, 21.39], [1.17, 3.4, 21.39], [2.46, 4.92, 22.05], [7.38, 9.84, 22.06], [9.52, 2.45, 22.46], [0.36, 7.4, 22.46], [5.24, 7.38, 22.46], [4.56, 2.45, 22.46], [7.38, 4.92, 22.87], [2.46, 9.83, 22.81], [6.04, 3.44, 23.68], [3.72, 8.31, 23.52], [1.19, 1.5, 23.51], [8.71, 6.41, 23.67], [6.42, 8.79, 23.57], [8.35, 1.04, 23.57], [3.34, 3.83, 23.55], [1.59, 6.02, 23.56], [1.03, 8.67, 23.97], [6.0, 6.11, 23.99], [3.89, 1.15, 23.94], [8.75, 3.73, 23.98], [2.57, 2.37, 25.01], [2.36, 7.43, 25.05], [7.37, 7.57, 24.8], [7.39, 2.27, 24.8], [0.25, 5.21, 24.79], [4.87, 9.47, 24.93], [4.66, 4.64, 24.82], [0.04, 0.35, 24.94], [3.8, 6.14, 25.89], [8.59, 8.86, 25.75], [1.13, 3.69, 25.79], [6.17, 0.98, 25.7], [1.47, 1.08, 26.2], [3.42, 8.76, 26.2], [8.62, 1.74, 26.3], [1.11, 6.28, 26.21], [3.78, 3.5, 26.18], [6.09, 8.13, 26.26], [7.35, 0.01, 26.96], [2.43, 4.82, 27.11], [4.45, 7.52, 27.27], [0.48, 2.4, 27.21], [1.51, 3.57, 28.49], [3.02, 6.47, 28.54], [0.87, 4.28, 49.26], [2.36, 9.2, 49.25], [9.0, 4.29, 48.09], [6.52, 1.82, 47.44], [1.61, 1.82, 47.44], [8.99, 9.21, 46.59], [8.99, 1.13, 45.49], [4.07, 2.53, 45.49], [0.92, 4.29, 45.21], [2.31, 9.2, 45.22], [8.99, 4.29, 44.1], [6.53, 1.83, 43.26], [1.61, 1.83, 43.26], [8.99, 9.21, 42.39], [9.01, 1.15, 41.29], [4.05, 2.51, 41.28], [0.92, 4.28, 41.1], [2.3, 9.22, 41.1], [8.99, 4.29, 40.0], [6.53, 1.83, 39.13], [1.61, 1.83, 39.13], [8.99, 9.21, 38.25], [9.01, 1.15, 37.15], [4.05, 2.51, 37.15], [0.92, 4.28, 36.97], [2.3, 9.22, 36.97], [8.99, 4.29, 35.87], [6.53, 1.83, 34.99], [1.61, 1.83, 34.99], [8.99, 9.2, 34.2], [9.02, 1.1, 33.07], [4.09, 2.57, 33.0], [0.9, 4.27, 32.65], [2.27, 9.21, 32.85], [8.95, 4.29, 31.57], [6.59, 1.7, 31.0], [2.0, 2.06, 30.51], [9.11, 9.08, 30.28], [8.95, 0.96, 29.09], [5.59, 9.35, 28.98], [5.79, 9.2, 49.26], [7.28, 4.28, 49.25], [4.08, 9.21, 48.09], [1.6, 6.74, 47.44], [6.53, 6.74, 47.44], [4.07, 4.29, 46.59], [4.07, 6.05, 45.49], [8.99, 7.45, 45.49], [5.84, 9.21, 45.21], [7.23, 4.28, 45.22], [4.07, 9.22, 44.1], [1.61, 6.75, 43.26], [6.53, 6.75, 43.26], [4.07, 4.29, 42.39], [4.09, 6.07, 41.29], [8.97, 7.43, 41.28], [5.84, 9.2, 41.1], [7.22, 4.3, 41.1], [4.07, 9.21, 40.0], [1.61, 6.75, 39.13], [6.53, 6.75, 39.13], [4.07, 4.29, 38.25], [4.09, 6.07, 37.15], [8.97, 7.43, 37.15], [5.84, 9.2, 36.97], [7.22, 4.3, 36.97], [4.07, 9.21, 35.87], [1.61, 6.75, 34.99], [6.53, 6.75, 34.99], [4.07, 4.3, 34.16], [4.07, 6.05, 33.05], [9.0, 7.44, 33.07], [5.79, 9.21, 32.97], [7.22, 4.33, 32.72], [4.05, 9.21, 31.81], [1.68, 6.74, 30.77], [6.56, 6.96, 30.95], [4.59, 1.34, 28.72], [4.36, 5.5, 29.09], [8.97, 7.48, 29.0]], "largest_force_eV_per_A": 0.067}, "notes_on_the_results": {"warnings": ["Sc₂O₃'s bare levels, and so the dipole, are those of its partly filled plane, and may be far from a real surface's. So may the line-up, where the crystals hardly bond.", "BaS₃'s bare levels, and so the dipole, are those of its partly filled plane, and may be far from a real surface's. So may the line-up, where the crystals hardly bond.", "The joined cell has rearranged, moving an atom of S in BaS₃ by 3.4 Å, and another search could end elsewhere.", "The crystals have begun to react or mix, and the values include that. These atoms have lost at least half of their shortest bonds to their own crystal, and are bonded to the other: 1 S of BaS₃ (from S to O)."]}, "run_times": ["structure search with the learned potential PET-MAD and D3 (240 atoms): 1,203 s on 16 vCPUs (AMD EPYC).", "r²SCAN+rVV10 potentials and edges of a bulk crystal in our DFT code, 2 runs (8 to 40 atoms): 10 s each on 16 vCPUs (Intel Xeon).", "HSE06 band edges of a bulk crystal in our DFT code (40 atoms): 41 s on 60 vCPUs (AMD EPYC).", "HSE06 band edges of a bulk crystal in our DFT code (8 atoms): 15 s on 16 vCPUs (Intel Xeon).", "r²SCAN+rVV10 relaxation of a slab in our DFT code, 5 runs (80 to 240 atoms): 65 to 1,666 s each on 16 vCPUs (AMD EPYC).", "r²SCAN+rVV10 single point of a slab in our DFT code, 5 runs (80 to 240 atoms): 19 to 276 s each on 16 vCPUs (AMD EPYC, Intel Xeon)."]}